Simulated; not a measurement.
{"series": "Adsorption of F on the H-ended close-packed faces of group IV", "what_changes": "the crystal", "about": "These values are gathered from the members' own records, and the series may have further members that aren't given here. A pair of members is compared in the methods that have both. The methods disagree on it if two put it in opposite orders, each by more than any stated margin, and it's otherwise too close to tell if one is within that margin. Signs are counted likewise. A percentage is null where the mean size is within the margin. Agreement between methods doesn't show that they're right.", "quantities": [{"quantity": "adsorption energy, in eV", "methods_and_checks": ["Plane-wave PAW DFT, with one adsorbate in a periodic slab's cell. A learned potential proposed the poses, r²SCAN+rVV10 relaxed the best, and the other functionals took its lowest structure, which they relaxed again on metals and left as it was elsewhere, so another form may be lower in them. Each value is for the lowest structure found in which the adsorbate stays whole, counted from the clean slab and the free adsorbate, and is negative for binding. A member that reacted in every start, or in effect in its lowest structure, is missing. Reactions weren't searched for and no barrier was calculated, so a member with no remark on a lower product may be only metastable too. Members can also differ in their cell, as each one's coverage shows, and unlike surfaces in their slab's thickness and in how fully they're ended."], "members": [{"member": "diamond(111), with one H on each top C atom", "note": "1.1 per nm²; no bond to the surface; the search also met a lower product of a reaction, at -2.10 eV in r²SCAN+rVV10; its class is unchecked against measurements; its own record has a doubt", "r²SCAN+rVV10": -1.55, "rev-vdW-DF2": -1.92, "RPBE-D3": -1.82, "HSE06-D3": -0.9}, {"member": "4H-SiC(000-1), with one H on each top C atom", "note": "1.0 per nm²; F bonded to the surface's Si at 1.64 Å, with 1 Si–C bond of the slab opened; its class is unchecked against measurements", "r²SCAN+rVV10": -2.95, "rev-vdW-DF2": -2.99, "RPBE-D3": -2.8, "HSE06-D3": -2.56, "ωB97M-V": -2.65}, {"member": "4H-SiC(0001), with one H on each top Si atom", "note": "1.0 per nm²; F bonded to the surface's Si at 1.63 Å, with 1 Si–C bond of the slab opened; the search also met a lower product of a reaction, at -2.81 eV in r²SCAN+rVV10; its class is unchecked against measurements", "r²SCAN+rVV10": -2.12, "rev-vdW-DF2": -2.21, "RPBE-D3": -1.91, "HSE06-D3": -1.83, "ωB97M-V": -1.86}, {"member": "Si(111), with one H on each top Si atom", "note": "0.9 per nm²; F bonded to the surface's Si at 1.63 Å, with 1 Si–Si bond of the slab opened; its class is unchecked against measurements", "r²SCAN+rVV10": -3.34, "rev-vdW-DF2": -3.51, "RPBE-D3": -3.2, "HSE06-D3": -3.13, "ωB97M-V": -3.17}, {"member": "Ge(111), with one H on each top Ge atom", "note": "0.8 per nm²; F bonded to the surface's Ge at 1.85 Å; on a denser k-mesh than usual; this state may have a partly filled band, so its energy may depend more than usual on the coverage; the search also met a lower product of a reaction, at -3.01 eV in r²SCAN+rVV10; its class is unchecked against measurements; its own record has a doubt", "r²SCAN+rVV10": -2.88, "rev-vdW-DF2": -3.28, "RPBE-D3": -2.9}], "agreement": {"margin": 0.05, "all methods": {"on_each_member's_sign": {"agree": 5, "disagree": 0}, "on_each_pair's_order": {"agree": 9, "disagree": 1}}, "rev-vdW-DF2 against r²SCAN+rVV10": {"on_each_member's_sign": {"agree": 5, "disagree": 0}, "on_each_pair's_order": {"agree": 9, "disagree": 1}, "mean_difference": -0.214, "mean_absolute_difference_as_percent_of_the_mean_size": 8.3, "mean_absolute_difference_in_changes_between_members_as_percent_of_their_mean_size": 22.7}, "RPBE-D3 against r²SCAN+rVV10": {"on_each_member's_sign": {"agree": 5, "disagree": 0}, "on_each_pair's_order": {"agree": 9, "disagree": 1}, "mean_difference": 0.042, "mean_absolute_difference_as_percent_of_the_mean_size": 6.2, "mean_absolute_difference_in_changes_between_members_as_percent_of_their_mean_size": 25.6}, "HSE06-D3 against r²SCAN+rVV10": {"on_each_member's_sign": {"agree": 4, "disagree": 0}, "on_each_pair's_order": {"agree": 6, "disagree": 0}, "mean_difference": 0.385, "mean_absolute_difference_as_percent_of_the_mean_size": 15.5, "mean_absolute_difference_in_changes_between_members_as_percent_of_their_mean_size": 22.9}, "ωB97M-V against r²SCAN+rVV10": {"on_each_member's_sign": {"agree": 3, "disagree": 0}, "on_each_pair's_order": {"agree": 3, "disagree": 0}, "mean_difference": 0.243, "mean_absolute_difference_as_percent_of_the_mean_size": 8.7, "mean_absolute_difference_in_changes_between_members_as_percent_of_their_mean_size": 10.7}}}]}